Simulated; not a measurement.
{"formula": "LuFeH5", "space_group": "Cmcm", "property": "Bader charges", "method": {"name": "r²SCAN, with Bader's analysis of the density", "program": "our DFT code", "known_error": "In our tests on over 100 crystals, our DFT code's and VASP's mean charges of an element differed by 0.01 e in the median, and by about 0.3 e at most, in perchlorates, where our DFT code's match a calculation with all the electrons."}, "notes": ["A Bader charge is not an oxidation state: in a salt it's usually smaller, and in an alloy it also counts how the atoms share the space.", "Our own script averages the atoms' charges, and gives any maximum of the density on a bond between two like atoms of a non-metal or metalloid to those atoms.", "The remaining notes are on the crystal's structure and ground state.", "The gap in r²SCAN is typically 20 to 30% too narrow, by our tests."], "structure": {"cell": {"a": 4.489, "b": 7.885, "c": 5.792}, "sites": [["Lu", "4c", 0, 0.3318, 0.25], ["Fe", "4a", 0, 0, 0], ["H", "4c", 0, 0.8986, 0.25], ["H", "16h", 0.2471, 0.3755, 0.5659]], "relaxed_in": "r²SCAN", "starting_structure": "a guess, made by putting other elements into another crystal's structure, and relaxing or resizing it with learned potentials"}, "values": {"mean_charges_e": {"Lu": 1.98, "Fe": 0.43, "H": -0.48}, "mean_basin_volumes_Å3": {"Lu": 12.9, "Fe": 10.3, "H": 5.6}}, "ground_state": {"method": "r²SCAN", "program": "our DFT code", "energy_above_hull_meV_per_atom": 0, "magnetic_order": "none"}, "run_times": {"this_property": ["Our DFT code, r²SCAN single point with Bader charges (14 atoms, 400 k-points): 30 s on 4 vCPUs (Intel Xeon)."]}}